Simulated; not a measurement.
{"formula": "Ni5AlSe2", "space_group": "I4/mmm", "property": "magnetic ground state among collinear orders", "method": {"name": "r²SCAN+rVV10", "program": "dft", "known_error": "On metals of V to Ni other than oxides and halides in our tests, it told rightly whether a magnet has a net moment or is an antiferromagnet in 82 of 96, made strong magnets' net moments 14% too large on average, and gave moments to 13 of 22 that have no magnetic order. Its competing phases and elements may have used any of our builds. Put on one zero, their energies agreed within 0.13 meV per atom in nine of ten, but about one magnetic run in fifty ended in another state."}, "notes": ["The moments are spins alone, and a site's is that within a sphere whose radius is about 0.4 of its atom's shortest bond.", "A label such as Ni2 counts that element's sites, in the structure's order.", "Plain r²SCAN's moments in the antiferromagnetic metals that we tested were about right where the measured ones are large, but 1 to 2 μB too high where those are about 2 μB or less. Plain r²SCAN also gives moments, small or large, to many metals that have no magnetic order."], "caution": "Some of these results are doubtful; see the notes after them.", "structure": {"cell": {"a": 3.548, "c": 18.292}, "sites": [["Ni", "2a", 0, 0, 0], ["Ni", "8g", 0, 0.5, 0.0955], ["Al", "2b", 0, 0, 0.5], ["Se", "4e", 0, 0, 0.1763]], "relaxed_in": "r²SCAN+rVV10", "starting_structure": "a guess, made by putting other elements into another crystal's structure, and relaxing or resizing it with learned potentials"}, "values": {"magnetic_order": "antiferromagnetic", "kind_of_order_is_decided_in_this_method": false, "net_moment_μB_per_formula_unit": 0.0, "site_moments_μB": {"Ni2": [0.24, -0.24]}, "list_of_orders": [{"order": "the ground state's order (spins opposed in all of the Ni2–Ni2 pairs at 3.50 Å and 1/9 at 5.61 Å)", "energy_meV_per_magnetic_atom": -2.3}, {"order": "spins opposed in all of the Ni2–Ni2 pairs at 3.50 Å and none at 5.61 Å", "energy_meV_per_magnetic_atom": -1.2}, {"order": "no moments", "energy_meV_per_magnetic_atom": 0}]}, "ground_state": {"method": "r²SCAN+rVV10", "program": "dft", "energy_above_hull_meV_per_atom": 0}, "notes_on_the_results": {"notes": ["By their coarse meshes of k-points, the list's energies can be several meV off.", "The magnetic order is undecided, since the lowest states are too close to rank with confidence. The values are for one of them. Spins are parallel out to 2.51 Å, and opposed in all of the Ni2–Ni2 pairs at 3.50 Å and in none at 3.55 Å. The spins form alternating (001) layers, 3.5 to 5.7 Å apart. Only some starts reach its moments, and DFT often gives such a metal moments that the real one lacks, so this one's may not be real.", "This is the lowest state found from 15 collinear starts. The list's distances and energies, per magnetic atom, are from rougher runs with fewer k-points, on the structure relaxed from parallel spins. With the two compared states relaxed and with the full k-points, this state lies 2.3 meV per magnetic atom below the state without moments. The atoms that count as magnetic here are 4/5 of the Ni."]}}